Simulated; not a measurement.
{"formula": "CaAl4S7", "space_group": "Pmn2_1", "property": "Bader charges", "method": {"name": "r²SCAN, with Bader's analysis of the density", "program": "our DFT code", "known_error": "In our tests on over 100 crystals, our DFT code's and VASP's mean charges of an element differed by 0.01 e in the median, and by about 0.3 e at most, in perchlorates, where our DFT code's match a calculation with all the electrons."}, "notes": ["Sites are numbered by element in the order of the structure's list, and are given only where an element's atoms differ by 0.05 e or more.", "A Bader charge is not an oxidation state: in a salt it's usually smaller, and in an alloy it also counts how the atoms share the space.", "Our own script averages the atoms' charges, and gives any maximum of the density on a bond between two like atoms of a non-metal or metalloid to those atoms.", "The remaining notes are on the crystal's structure and ground state.", "The gap in r²SCAN is typically 20 to 30% too narrow, by our tests."], "caution": "The crystal's structure or ground state is in some doubt; see the notes after the results.", "structure": {"cell": {"a": 15.141, "b": 6.278, "c": 5.874}, "sites": [["Ca", "2a", 0, 0.0209, 0], ["Al", "4b", 0.1206, 0.6591, 0.4576], ["Al", "4b", 0.2449, 0.179, 0.4715], ["S", "2a", 0, 0.8483, 0.5534], ["S", "4b", 0.1178, 0.3222, 0.5705], ["S", "4b", 0.1235, 0.6953, 0.0758], ["S", "4b", 0.2535, 0.1712, 0.0809]], "relaxed_in": "r²SCAN", "starting_structure": "a guess, made by putting other elements into a known structure and scaling its cell"}, "values": {"mean_charges_e": {"Ca": 1.63, "Al": 2.35, "S": -1.58}, "charges_of_unlike_sites_e": {"S1": -1.56, "S2": -1.56, "S3": -1.56, "S4": -1.62}, "mean_basin_volumes_Å3": {"Ca": 17.6, "Al": 5.1, "S": 34.1}}, "ground_state": {"method": "r²SCAN", "program": "our DFT code", "energy_above_hull_meV_per_atom": 67, "magnetic_order": "none"}, "notes_on_the_results": {"notes": ["The remaining notes are on the crystal's structure and ground state.", "The crystal's relaxation moved far from the starting structure.", "Another structure of this formula, one built by analogy with a form of BaAl₄S₇, in space group Pmn2_1 too but with its atoms arranged differently, lies 15 meV per atom below the crystal."]}, "run_times": {"this_property": ["Our DFT code, r²SCAN single point with Bader charges (24 atoms, 80 k-points): 35 s on 16 vCPUs (Intel Xeon)."]}}